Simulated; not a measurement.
{"series": "Pairs of Mg on a site of Hf with a defect between the sites in monoclinic HfO2, at the charge -1", "what_changes": "the partner", "about": "These values are gathered from the members' own records, and the series may have further members that aren't given here. A pair of members is compared in the methods that have both. The methods disagree on it if two put it in opposite orders, each by more than any stated margin, and it's otherwise too close to tell if one is within that margin. Signs are counted likewise. A percentage is null where the mean size is within the margin. Agreement between methods doesn't show that they're right.", "quantities": [{"quantity": "the relaxation volume with the Fermi level tied to the valence band's edge, in Å³", "methods_and_checks": ["Plane-wave PAW DFT, from supercells' stresses, with each method on its own lattice. Against measurements, and as a share of their mean size, HSE06 missed the volumes of 12 dopants in Si, Ge, GaAs and diamond by 20% on average, the pressure shifts of 16 levels in Si, Ge, GaAs and InP by 19%, and the traceless dipoles of 6 defects in Si and diamond by 26%, with every clear sign right. Most of those levels' shifts are largely the band's own. No other host was checked, and so no oxide or nitride."], "members": [{"member": "an interstitial Cu", "HSE06": 5.2, "DD-r²SCAN": 6.1, "r²SCAN": 5.9}, {"member": "an interstitial H", "HSE06": 1.1, "DD-r²SCAN": 2.0, "r²SCAN": 1.9}, {"member": "an interstitial Li", "HSE06": 1.7, "DD-r²SCAN": 2.9, "r²SCAN": 2.9}], "agreement": {"margin": 0.7, "all methods": {"on_each_member's_sign": {"agree": 3, "disagree": 0}, "on_each_pair's_order": {"agree": 2, "disagree": 0, "too_close_to_tell": 1}}, "DD-r²SCAN against HSE06": {"on_each_member's_sign": {"agree": 3, "disagree": 0}, "on_each_pair's_order": {"agree": 2, "disagree": 0, "too_close_to_tell": 1}, "mean_difference": 1.0, "mean_absolute_difference_as_percent_of_the_mean_size": 37.5, "mean_absolute_difference_in_changes_between_members_as_percent_of_their_mean_size": 7.3}, "r²SCAN against HSE06": {"on_each_member's_sign": {"agree": 3, "disagree": 0}, "on_each_pair's_order": {"agree": 2, "disagree": 0, "too_close_to_tell": 1}, "mean_difference": 0.9, "mean_absolute_difference_as_percent_of_the_mean_size": 33.8, "mean_absolute_difference_in_changes_between_members_as_percent_of_their_mean_size": 12.2}}}]}